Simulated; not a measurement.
{"title": "B dissolved in RhAl, between its sites and at its vacancies", "series": ["B in intermetallic compounds, at vacancies", "B in intermetallic compounds, between the sites", "Light impurities in RhAl, at Al vacancies", "Light impurities in RhAl, at Rh vacancies", "Light impurities in RhAl, between the sites"], "method": "Plane-wave PAW DFT in VASP 6.6.1, in a neutral periodic cell of the ideal crystal, of fixed size, with no spin–orbit coupling. The supercells have no spin, though PBEsol tested the guest's main structures for a moment. The learned potentials PET-OMat-S 1.0 and PET-MAD-S 1.6 proposed structures and shaped the optimiser's steps, and give none of the values. r²SCAN relaxed them with quicker settings: a coarse 2×2×2 k-mesh, a smearing of 0.2 eV, a cutoff of 400 eV, and softer PAW datasets, some with fewer semicore shells. Those also gave the guest's force constants, by central differences with the host held still. Its final energies are single points at 500 eV, with the recommended or harder datasets, on a 5×5×5 mesh in the coarse mesh's density (Harris's energy), extrapolated from a smearing of 0.1 eV to none. For those each structure was given any symmetry that it had within 0.1 Å, and stretched to those datasets' lattice, which was relaxed at 800 eV. r²SCAN+rVV10, PBEsol and RPBE gave single points at those structures on the coarse mesh, stretched to each one's own lattice (for r²SCAN+rVV10 only to first order, by the pressure), and take r²SCAN's correction for the mesh and its force constants. Each relaxed its own gases and elements.", "search": "Each potential relaxed the guest from starts all over the crystal and within 2.8 Å of each vacancy, and shook the lowest forms. Forms with a neighbour of another element in the vacancy, and the guest at that neighbour's site, were also sought. r²SCAN screened the unlike low ones by single points, and relaxed the likeliest. A lower form can be missed, and the guest meets no other defect or guest. Twenty random cases were searched again, harder and from another seed but with the same potentials. They gave no lower interstitial, and one trap that was 0.04 eV lower. ", "definitions": "A solution energy is that of putting one guest atom in the crystal, in the lowest form found, and is positive where that costs energy. It's static unless it has the zero-point energies, of the guest and the gas alone. At a vacancy the guest may take the empty site or lie beside it, and the removed atom joins its own pure element (face-centred cubic Al; face-centred cubic Rh), so those energies are lower in a crystal that is poor in that element, and the sites are not for one equilibrium. A binding energy is that gained when an interstitial guest meets a vacancy that is already there. A solubility is the guests per host atom in equilibrium with 1 bar of each named gas, for an ideal gas and guests that don't meet. Above about −2 it only says how far the guest's activity must fall for the solution to be dilute, and any compound that the guest forms with the host would cap it. Values at a temperature count the guest's own harmonic vibrations and its equivalent places, but not the host's vibrations, expansion, melting or changes of phase, which can be worth a decade or two. A relaxation volume is the defect's swelling of the crystal at a fixed shape: the rise in the cell's pressure times its volume, over the bulk modulus for an even scaling of the perfect crystal. A free crystal's can differ much where the crystal is anisotropic or its atoms shift under pressure, and a small one even in sign. The strain energy is roughly what the even swelling would release, and hasn't been taken off.", "known_errors": "We found no sound measurement for this sort of guest and host, so these values are unchecked. In tests, a still finer mesh moved solution and binding energies by up to 0.07 eV (6%) in eight cases, harder datasets at 600 eV by up to 0.04 eV (1%) in six, and a self-consistent density moved five solution energies by up to 0.03 eV (1%). Seventeen metals' vacancies were within 3% of a second program's. The fine mesh's own correction can be 0.6 eV (20 to 60%), so the other methods, which borrow it, aren't wholly independent. The cell's size wasn't tested. Relaxation volumes come from the coarse mesh, and were up to 12% off for five interstitials, and probably about 20% for copper's vacancy, though one doubtful test gave 50%.", "host": {"name": "RhAl", "structure": "CsCl type", "space_group": "Pm-3m (221)", "r²SCAN lattice constants, Å": [2.979, 2.979, 2.979], "r²SCAN bulk modulus, under a uniform stretch with no relaxation, GPa": 214, "supercell": "108 sites, about 13 Å or more from their images", "formation energy, eV per atom": {"r²SCAN": -1.17, "r²SCAN+rVV10": -1.16, "PBEsol": -1.09, "RPBE": -1.07}, "r²SCAN mean Bader charges, e": {"Rh": -2.08, "Al": 2.08}}, "forms": {"as an interstitial": {"solution energy, eV": {"from α-rhombohedral B": {"static": {"r²SCAN": 4.03, "r²SCAN+rVV10": 4.1, "PBEsol": 3.87, "RPBE": 3.58}}, "from B₂H₆, leaving H₂": {"static": {"r²SCAN": 4.16, "r²SCAN+rVV10": 4.14, "PBEsol": 3.93, "RPBE": 3.71}, "with zero-point energies": {"r²SCAN": 3.84, "r²SCAN+rVV10": 3.82, "PBEsol": 3.62, "RPBE": 3.41}}}, "agreement": "r²SCAN, r²SCAN+rVV10, PBEsol and RPBE put the static solution energy from α-rhombohedral B from 3.58 to 4.10 eV, a spread of 13% of r²SCAN's value.", "log₁₀ of the solubility in this form": {"under B₂H₆ and H₂": {"100 °C": {"r²SCAN": -48.4, "r²SCAN+rVV10": -48.1, "PBEsol": -45.4, "RPBE": -42.6}, "400 °C": {"r²SCAN": -24.5, "r²SCAN+rVV10": -24.3, "PBEsol": -22.8, "RPBE": -21.3}, "800 °C": {"r²SCAN": -13.3, "r²SCAN+rVV10": -13.2, "PBEsol": -12.3, "RPBE": -11.3}}}, "r²SCAN's lowest form": {"form": "The guest lies 1.49 Å from the nearest site, which is one of Rh.", "guest's nearest atoms' distances, Å": {"Rh": [1.85, 1.85], "Al": [2.2, 2.2, 2.2, 2.2]}, "guest's Bader charge, e": -0.76, "guest's Bader volume, Å³": 10.1, "quanta of the guest's vibrations, meV": [61, 61, 126], "relaxation volume, Å³": 14.0, "strain energy of the fixed cell, eV": 0.09, "atoms around the guest (x y z from it, Å)": "Rh 0.00 0.00 1.85; Rh 0.00 0.00 -1.85; Al -1.56 -1.56 0.00; Al 1.56 1.56 0.00; Al -1.56 1.56 0.00; Al 1.56 -1.56 0.00; Rh -2.95 0.00 -1.52; Rh 0.00 -2.95 -1.52; Rh -2.95 0.00 1.52; Rh 0.00 -2.95 1.52; Rh 0.00 2.95 -1.52; Rh 2.95 0.00 -1.52; Rh 0.00 2.95 1.52; Rh 2.95 0.00 1.52"}}, "at the Al vacancy": {"lone vacancy's formation energy, eV": {"r²SCAN": 2.05, "r²SCAN+rVV10": 2.14, "PBEsol": 2.15, "RPBE": 1.8}, "solution energy, with the making of the vacancy, eV": {"from α-rhombohedral B": {"static": {"r²SCAN": 3.25, "r²SCAN+rVV10": 3.24, "PBEsol": 3.01, "RPBE": 2.96}}, "from B₂H₆, leaving H₂": {"static": {"r²SCAN": 3.37, "r²SCAN+rVV10": 3.28, "PBEsol": 3.06, "RPBE": 3.1}, "with zero-point energies": {"r²SCAN": 3.0, "r²SCAN+rVV10": 2.9, "PBEsol": 2.7, "RPBE": 2.74}}}, "binding energy, eV": {"static": {"r²SCAN": 2.84, "r²SCAN+rVV10": 2.99, "PBEsol": 3.01, "RPBE": 2.42}, "with zero-point energies": {"r²SCAN": 2.9, "r²SCAN+rVV10": 3.05, "PBEsol": 3.07, "RPBE": 2.47}}, "agreement": "r²SCAN, r²SCAN+rVV10, PBEsol and RPBE put the static binding energy from 2.42 to 3.01 eV, a spread of 21% of r²SCAN's value.", "log₁₀ of the vacancies per host atom that would trap half of the guests": {"100 °C": {"r²SCAN": -40.0, "r²SCAN+rVV10": -42.1, "PBEsol": -42.3, "RPBE": -34.3}, "400 °C": {"r²SCAN": -22.7, "r²SCAN+rVV10": -23.9, "PBEsol": -24.0, "RPBE": -19.6}, "800 °C": {"r²SCAN": -14.7, "r²SCAN+rVV10": -15.5, "PBEsol": -15.6, "RPBE": -12.8}}, "in r²SCAN": {"form": "The guest is on a site of Al, 0.64 Å from its centre.", "guest's nearest atoms' distances, Å": {"Rh": [2.18, 2.18, 2.18, 2.18], "Al": [2.41]}, "guest's Bader charge, e": 0.03, "guest's Bader volume, Å³": 8.7, "quanta of the guest's vibrations, meV": [33, 48, 48], "relaxation volume, Å³": -3.7, "strain energy of the fixed cell, eV": 0.01, "atoms around the guest (x y z from it, Å)": "Rh 1.44 -1.44 -0.80; Rh -1.44 1.44 -0.80; Rh -1.44 -1.44 -0.80; Rh 1.44 1.44 -0.80; Al 0.00 0.00 -2.41; Rh 1.48 1.48 2.13; Rh 1.48 -1.48 2.13; Rh -1.48 1.48 2.13; Rh -1.48 -1.48 2.13; Al 0.00 -2.98 0.67; Al -2.98 0.00 0.67; Al 2.98 0.00 0.67; Al 0.00 2.98 0.67"}}, "at the Rh vacancy": {"lone vacancy's formation energy, eV": {"r²SCAN": 1.96, "r²SCAN+rVV10": 2.02, "PBEsol": 1.9, "RPBE": 1.78}, "solution energy, with the making of the vacancy, eV": {"from α-rhombohedral B": {"static": {"r²SCAN": 4.59, "r²SCAN+rVV10": 4.57, "PBEsol": 4.29, "RPBE": 4.19}}, "from B₂H₆, leaving H₂": {"static": {"r²SCAN": 4.71, "r²SCAN+rVV10": 4.6, "PBEsol": 4.35, "RPBE": 4.33}, "with zero-point energies": {"r²SCAN": 4.31, "r²SCAN+rVV10": 4.2, "PBEsol": 3.95, "RPBE": 3.94}}}, "binding energy, eV": {"static": {"r²SCAN": 1.41, "r²SCAN+rVV10": 1.55, "PBEsol": 1.48, "RPBE": 1.17}, "with zero-point energies": {"r²SCAN": 1.5, "r²SCAN+rVV10": 1.64, "PBEsol": 1.56, "RPBE": 1.25}}, "agreement": "r²SCAN, r²SCAN+rVV10, PBEsol and RPBE put the static binding energy from 1.17 to 1.55 eV, a spread of 27% of r²SCAN's value.", "log₁₀ of the vacancies per host atom that would trap half of the guests": {"100 °C": {"r²SCAN": -20.7, "r²SCAN+rVV10": -22.6, "PBEsol": -21.5, "RPBE": -17.4}, "400 °C": {"r²SCAN": -11.9, "r²SCAN+rVV10": -13.0, "PBEsol": -12.4, "RPBE": -10.1}, "800 °C": {"r²SCAN": -7.9, "r²SCAN+rVV10": -8.6, "PBEsol": -8.2, "RPBE": -6.8}}, "in r²SCAN": {"form": "The guest is on a site of Rh, 0.0 Å from its centre.", "guest's nearest atoms' distances, Å": {"Al": [2.48, 2.48, 2.48, 2.48, 2.48, 2.48, 2.48, 2.48], "Rh": [3.03, 3.03, 3.03, 3.03, 3.03, 3.03]}, "guest's Bader charge, e": -1.53, "guest's Bader volume, Å³": 15.4, "quanta of the guest's vibrations, meV": [26, 26, 26], "relaxation volume, Å³": -3.0, "strain energy of the fixed cell, eV": 0.0, "atoms around the guest (x y z from it, Å)": "Al -1.43 1.43 1.43; Al 1.43 -1.43 1.43; Al -1.43 -1.43 -1.43; Al -1.43 -1.43 1.43; Al 1.43 1.43 -1.43; Al 1.43 1.43 1.43; Al -1.43 1.43 -1.43; Al 1.43 -1.43 -1.43; Rh 0.00 0.00 3.03; Rh -3.03 0.00 0.00; Rh 0.00 -3.03 0.00; Rh 0.00 3.03 0.00; Rh 0.00 0.00 -3.03; Rh 3.03 0.00 0.00"}}}, "run_times": ["a perfect crystal, relaxed in r²SCAN in VASP, 5 runs (1 to 12 atoms): 44 to 417 s each on 32 vCPUs (AMD EPYC, Intel Xeon).", "a perfect crystal, relaxed in PBEsol in VASP, 4 runs (1 to 12 atoms): 27 to 209 s each on 32 vCPUs (AMD EPYC, Intel Xeon).", "a perfect crystal, relaxed in RPBE in VASP, 4 runs (1 to 12 atoms): 27 to 324 s each on 32 vCPUs (AMD EPYC).", "a perfect crystal, relaxed in r²SCAN+rVV10 in VASP, 4 runs (1 to 12 atoms): 52 to 400 s each on 32 vCPUs (AMD EPYC, Intel Xeon).", "a reference gas, relaxed in r²SCAN in VASP, with its vibrations, 2 runs (2 to 8 atoms): 197 to 926 s each on 16 vCPUs (AMD EPYC).", "a reference gas, relaxed in PBEsol in VASP, with its vibrations, 2 runs (2 to 8 atoms): 195 to 347 s each on 16 vCPUs (AMD EPYC).", "a reference gas, relaxed in RPBE in VASP, with its vibrations, 2 runs (2 to 8 atoms): 90 to 338 s each on 16 vCPUs (AMD EPYC).", "a reference gas, relaxed in r²SCAN+rVV10 in VASP, with its vibrations, 2 runs (2 to 8 atoms): 550 to 2,376 s each on 16 vCPUs (AMD EPYC).", "single points in r²SCAN and r²SCAN+rVV10 in VASP, with Bader charges by critic2, and r²SCAN's levels on the fine mesh, 7 runs (107 to 109 atoms): 2,044 to 4,431 s each on 32 vCPUs (AMD EPYC).", "a PBEsol single point in VASP, on the coarse mesh, 7 runs (107 to 109 atoms): 504 to 939 s each on 16 vCPUs (AMD EPYC, Intel Xeon).", "a RPBE single point in VASP, on the coarse mesh, 7 runs (107 to 109 atoms): 610 to 1,059 s each on 16 vCPUs (AMD EPYC, Intel Xeon).", "a search for forms and paths with the learned potential PET-OMat-S 1.0, which only proposes structures (109 atoms): 565 s on 8 vCPUs (AMD EPYC).", "a search for forms and paths with the learned potential PET-MAD-S 1.6, which only proposes structures (109 atoms): 821 s on 8 vCPUs (AMD EPYC).", "the choice of the next runs, with any further paths from the learned potential PET-OMat-S 1.0, 3 runs: 2 to 3 s each on 4 vCPUs (AMD EPYC).", "a r²SCAN single point in VASP, to screen a proposed structure, 7 runs (107 to 109 atoms): 429 to 564 s each on 16 vCPUs (AMD EPYC, Intel Xeon).", "a r²SCAN relaxation in VASP, with the guest's force constants, 4 runs (108 to 109 atoms): 1,060 to 5,211 s each on 32 vCPUs (AMD EPYC, Intel Xeon).", "a r²SCAN search for a saddle in VASP, with the guest's force constants and a descent to its ends (109 atoms): 2,374 s on 32 vCPUs (AMD EPYC).", "PBEsol single points in VASP, with and without spin, 4 runs (108 to 109 atoms): 928 to 1,418 s each on 16 vCPUs (AMD EPYC, Intel Xeon).", "a search for single sites' forms with the learned potential PET-MAD-S 1.6, which only proposes structures, 2 runs (107 atoms): 207 to 597 s each on 4 vCPUs (AMD EPYC).", "a search for single sites' forms with the learned potential PET-OMat-S 1.0, which only proposes structures, 2 runs (107 atoms): 274 to 475 s each on 4 vCPUs (AMD EPYC).", "a r²SCAN relaxation in VASP, 2 runs (107 atoms): 581 to 623 s each on 32 vCPUs (AMD EPYC, Intel Xeon).", "a search for the guest's forms at a vacancy with the learned potential PET-OMat-S 1.0, which only proposes structures, 4 runs (108 atoms): 88 to 143 s each on 8 vCPUs (AMD EPYC, Intel Xeon).", "a search for the guest's forms at a vacancy with the learned potential PET-MAD-S 1.6, which only proposes structures, 2 runs (108 atoms): 180 to 236 s each on 8 vCPUs (AMD EPYC)."]}